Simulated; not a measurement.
{"formula": "NaInP2S6", "space_group": "Fdd2", "property": "band gap", "method": {"name": "HSE06, without phonons or spin–orbit coupling, but for the values that name the coupling", "program": "dft", "known_error": "In our tests on 150 semiconductors to which it gave 1 to 4 eV, HSE06 missed the measured gap by 0.3 eV on average, and was up to about 1 eV too narrow in ionic ones."}, "notes": ["HSE06's band edges were sought on its k-mesh, at points where the ground state's bands lie at or near their edges, and where its own levels pointed to a narrower gap. So a place that symmetry doesn't fix is usually taken from those bands, and is only rough.", "Coordinates of k are in the reciprocal axes of the conventional cell."], "values": {"band_gap_eV": 3.34, "gap_type": "indirect", "valence_top_at": "near k = (0.1, 1, 1)", "conduction_bottom_at": "Γ", "least_direct_gap_eV": 3.46, "least_direct_gap_at": "near k = (0, 0.53, 0)", "band_gap_with_spin_orbit_eV": 3.33}, "structure": {"cell": {"a": 8.099, "b": 11.256, "c": 21.627}, "sites": [["Na", "8a", 0, 0, 0], ["In", "8a", 0, 0, 0.3293], ["P", "16b", 0.1123, 0.4429, 0.6735], ["S", "16b", 0.0023, 0.2319, 0.3473], ["S", "16b", 0.0098, 0.2392, 0.5014], ["S", "16b", 0.0265, 0.2744, 0.6694]], "relaxed_in": "r²SCAN+rVV10", "starting_structure": "a guess, made by putting other elements into another crystal's structure, and relaxing or resizing it with learned potentials"}, "ground_state": {"method": "r²SCAN+rVV10", "program": "dft", "energy_above_hull_meV_per_atom": 0, "band_gap_eV": 2.66, "magnetic_order": "none"}, "notes_on_the_results": {"notes": ["The gap with spin–orbit coupling is HSE06's, less the 0.01 eV that the coupling takes from the gap in r²SCAN on this structure."]}, "run_times": {"this_property": ["HSE06 single point with band energies (20 atoms, 24 k-points, bands at 3 k-points): 81 s on 16 vCPUs (Intel Xeon).", "r²SCAN single point (20 atoms, 24 k-points): 18 s on 4 vCPUs (Intel Xeon).", "r²SCAN single point (20 atoms, 96 k-points): 17 s on 16 vCPUs (Intel Xeon).", "r²SCAN single point with band energies, 3 runs (20 atoms, 24 k-points): from 12 s (bands at 39 k-points) to 21 s (bands at 35 k-points) on 16 vCPUs, summing to 48 s.", "r²SCAN+SOC single point with band energies (20 atoms, 24 k-points, with a search for the band edges over many further k-points): 1.8 min on 16 vCPUs (Intel Xeon).", "Together these used 69 vCPU-minutes.", "Of these, the runs added for a study of the band edges with spin–orbit coupling (methods run: r²SCAN, r²SCAN+SOC) used 48 vCPU-minutes.", "A calculation may also rest on runs that weren't added for it."]}}